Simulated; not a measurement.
{"formula": "Sr6Se5", "space_group": "C2/m", "property": "Seebeck coefficient against doping and temperature", "of": {"carriers": "electrons"}, "method": {"name": "Boltzmann equation at a constant relaxation time, on r²SCAN's bands with spin–orbit coupling and without rVV10", "program": "The DFT code and BoltzTraP2 26.3.1", "known_error": "In our tests on 18 doped crystals with gaps under 1 eV in r²SCAN, it missed 76 measured coefficients by 24 μV/K in the median, and nine in ten by under 100."}, "notes": ["BoltzTraP2 interpolated the bands from 388 k-points that symmetry leaves distinct, and misses further points near the edges by about 2 meV.", "The undoped values hang on the gap, and the coefficient above all on the assumption that electrons and holes have the same relaxation time. At 300 K they hold only for a perfect crystal, since a real one's defects can outnumber so few carriers.", "Each mass is that of one parabolic band with as many electrons and the same conductivity or Seebeck coefficient. Those are of the electrons alone, and count the undoped crystal's own among them.", "The values without an axis are for grains of all orientations side by side. In so low a symmetry the axes are the conductivity's principal ones, which are found anew at each doping and temperature.", "While one sign of carrier conducts, the coefficient depends on how the relaxation time changes with energy, and not on its length. The second set of values has scattering in proportion to the density of states, which in doped crystals missed measurements by more, nearly always falling short, and sometimes had the wrong sign.", "The highest power factor is sought among the dopings of 10¹⁷ to 10²¹ per cm³ that give the coefficient the carriers' own sign, and leave the Fermi level within 0.5 eV of the gap.", "Doping only moves the Fermi level in the static crystal's bands, which is crude at 10²¹ per cm³. Phonon drag and polarons are left out, and whether the crystal can be so doped or so heated isn't calculated."], "caution": "Some of these results are doubtful; see the notes after them.", "structure": {"cell": {"a": 7.625, "b": 13.206, "c": 7.627, "beta": 109.5}, "sites": [["Sr", "4i", 0.252, 0, 0.7492], ["Sr", "8j", 0.2482, 0.3346, 0.7484], ["Se", "2a", 0, 0, 0], ["Se", "4g", 0, 0.3322, 0], ["Se", "4h", 0, 0.1665, 0.5]], "relaxed_in": "r²SCAN+rVV10", "starting_structure": "a guess, made by putting other elements into a known structure and scaling its cell"}, "values": {"net_doping_per_cm3": [1e+18, 1e+19, 1e+20, 1e+21], "seebeck_coefficient_microvolt_per_K": {"300 K": [-525, -329, -148, -31], "600 K": [-347, -365, -221, -62], "900 K": [-262, -268, -246, -91]}, "seebeck_coefficient_with_scattering_by_density_of_states_microvolt_per_K": {"300 K": [-475, -280, -110, -12], "600 K": [-386, -342, -178, -31], "900 K": [-271, -267, -208, -53]}, "seebeck_coefficient_by_axis_microvolt_per_K": {"best conducting": {"300 K": [-526, -330, -149, -28], "600 K": [-313, -372, -223, -69], "900 K": [-238, -250, -248, -99]}, "second": {"300 K": [-524, -328, -147, -38], "600 K": [-372, -358, -224, -58], "900 K": [-286, -288, -249, -81]}, "third": {"300 K": [-524, -328, -146, -25], "600 K": [-360, -365, -215, -59], "900 K": [-262, -267, -241, -93]}}, "conductivity_over_relaxation_time_1e18_per_ohm_m_s": {"300 K": [0.05, 0.5, 4.9, 40], "600 K": [0.34, 0.61, 4.7, 38], "900 K": [1.9, 2.1, 4.9, 36]}, "conductivity_over_relaxation_time_by_axis_1e18_per_ohm_m_s": {"best conducting": {"300 K": [0.052, 0.52, 5.2, 46], "600 K": [0.36, 0.65, 5.0, 42], "900 K": [2.0, 2.2, 5.2, 40]}, "second": {"300 K": [0.05, 0.5, 4.9, 43], "600 K": [0.34, 0.63, 4.7, 41], "900 K": [1.9, 2.1, 5.0, 37]}, "third": {"300 K": [0.047, 0.47, 4.6, 32], "600 K": [0.31, 0.57, 4.3, 31], "900 K": [1.7, 1.8, 4.3, 30]}}, "undoped_seebeck_coefficient_microvolt_per_K": {"300 K": -561, "600 K": -337, "900 K": -261}, "undoped_seebeck_coefficient_with_scattering_by_density_of_states_microvolt_per_K": {"300 K": -743, "600 K": -390, "900 K": -272}, "undoped_seebeck_coefficient_by_axis_microvolt_per_K": {"best conducting": {"300 K": -425, "600 K": -294, "900 K": -237}, "second": {"300 K": -636, "600 K": -369, "900 K": -285}, "third": {"300 K": -648, "600 K": -352, "900 K": -261}}, "undoped_conductivity_over_relaxation_time_1e18_per_ohm_m_s": {"300 K": 0.002, "600 K": 0.31, "900 K": 1.9}, "undoped_conductivity_over_relaxation_time_by_axis_1e18_per_ohm_m_s": {"best conducting": {"300 K": 0.0022, "600 K": 0.34, "900 K": 2.0}, "second": {"300 K": 0.002, "600 K": 0.32, "900 K": 1.9}, "third": {"300 K": 0.0018, "600 K": 0.28, "900 K": 1.7}}, "undoped_carriers_of_each_sign_per_cm3": {"300 K": 3.5e+16, "600 K": 5.9e+18, "900 K": 3.8e+19}, "fermi_level_above_the_conduction_band_bottom_eV": {"300 K": [-0.09, -0.03, 0.05, 0.26], "600 K": [-0.14, -0.11, 0.01, 0.26], "900 K": [-0.12, -0.11, -0.03, 0.24]}, "conductivity_mass_in_electron_masses": {"300 K": [0.57, 0.57, 0.58, 0.7], "600 K": [0.6, 0.6, 0.61, 0.74], "900 K": [0.65, 0.65, 0.65, 0.79]}, "seebeck_mass_in_electron_masses": {"300 K": [1.3, 1.3, 1.3, 1.0], "600 K": [1.3, 1.3, 1.2, 1.1], "900 K": [1.2, 1.2, 1.2, 1.1]}, "highest_power_factor_over_relaxation_time_1e10_W_per_m_K2_s": {"300 K": 11, "600 K": 26, "900 K": 39}, "doping_at_that_power_factor_per_cm3": {"300 K": 1e+20, "600 K": 2e+20, "900 K": 4e+20}, "seebeck_coefficient_at_that_power_factor_microvolt_per_K": {"300 K": -132, "600 K": -153, "900 K": -162}, "gap_of_these_bands_eV": 0.43}, "ground_state": {"method": "r²SCAN+rVV10", "program": "dft", "energy_above_hull_meV_per_atom": 43, "magnetic_order": "none"}, "notes_on_the_results": {"notes": ["The undoped crystal's own electrons and holes change the coefficient by 10 μV/K or more up to 10¹⁹ per cm³ at 600 K and up to 10²⁰ at 900 K, and the second set's often at heavier doping and lower temperature too. Those values hang on the gap, and on giving electrons and holes the same relaxation time. r²SCAN usually makes a gap too narrow. HSE06 gives these bands a gap of 0.71 eV.", "The bands have a gap of 0.43 eV, against a gap of 0.43 eV without spin–orbit coupling.", "Within 0.3 eV of their bottom, the conduction bands have minima at the zone-boundary point k = (0, 1, 0) (one valley), at the zone-boundary point k = (0.5, 0.5, −0.5) (2 valleys) and at a point near k = (0.6, 0, −0.4) (2 valleys, 0.28 eV higher). Here k is in the reciprocal axes of the conventional cell. Valleys with a barrier of under 15 meV between them count as one.", "The remaining notes are on the crystal's structure and ground state.", "In r²SCAN+rVV10, a gap as narrow as this crystal's is often half the real one, or less."]}, "run_times": {"this_property": ["r²SCAN single point, 2 runs (11 atoms): 12 s (3×3×3 k-mesh) and 17 s (96 k-points) on 4 vCPUs (AMD EPYC).", "r²SCAN single point with band energies, 2 runs (11 atoms, 4×4×4 k-mesh): 10 s (bands at 45 k-points) and 15 s (bands at 95 k-points) on 16 vCPUs (AMD EPYC).", "r²SCAN+SOC single point with band energies, 3 runs (11 atoms, 60 k-points): from 60 s (bands at 32 k-points) to 2.2 min (bands at 211 k-points) on 16 vCPUs (Intel Xeon), summing to 5.1 min.", "BoltzTraP2, band interpolation and Boltzmann transport (11 atoms, 5 bands, 388 irreducible k-points): 6 s on 4 vCPUs (Intel Xeon).", "BoltzTraP2, band interpolation and search for valleys (11 atoms, 5 bands, 388 irreducible k-points): 3 s on 4 vCPUs (Intel Xeon).", "Together these used 91 vCPU-minutes."]}}